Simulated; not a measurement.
{"formula": "TaI4", "space_group": "C2/m", "property": "Bader charges", "method": {"name": "r²SCAN+rVV10, with Bader's analysis of the density", "program": "our DFT code", "known_error": "In our tests on over 100 crystals, our DFT code's and VASP's mean charges of an element differed by 0.01 e in the median, and by about 0.3 e at most, in perchlorates, where our DFT code's match a calculation with all the electrons."}, "notes": ["Sites are numbered by element in the order of the structure's list, and are given only where an element's atoms differ by 0.05 e or more.", "A Bader charge is not an oxidation state: in a salt it's usually smaller, and in an alloy it also counts how the atoms share the space.", "Our own script averages the atoms' charges, and gives any maximum of the density on a bond between two like atoms of a non-metal or metalloid to those atoms.", "The values leave out spin–orbit coupling.", "The remaining notes are on the crystal's structure and ground state.", "With spin–orbit coupling a gap in r²SCAN+rVV10 is usually too narrow, so it needn't be nearer the real one than the gap without."], "caution": "The crystal's structure or ground state is in some doubt; see the notes after the results.", "values": {"mean_charges_e": {"Ta": 1.64, "I": -0.41}, "charges_of_unlike_sites_e": {"I1": -0.36, "I2": -0.44, "I3": -0.42}, "mean_basin_volumes_Å3": {"Ta": 15.2, "I": 41.4}}, "structure": {"cell": {"a": 13.346, "b": 7.683, "c": 9.414, "beta": 131.55}, "sites": [["Ta", "4g", 0, 0.2107, 0], ["I", "4i", 0.2202, 0, 0.1762], ["I", "4i", 0.3125, 0, 0.8488], ["I", "8j", 0.0357, 0.2439, 0.3169]], "relaxed_in": "r²SCAN+rVV10", "starting_structure": "a guess, made by putting other elements into another crystal's structure, and relaxing or resizing it with learned potentials"}, "ground_state": {"method": "r²SCAN+rVV10", "program": "our DFT code", "energy_above_hull_meV_per_atom": 9, "magnetic_order": "none"}, "notes_on_the_results": {"notes": ["The remaining notes are on the crystal's structure and ground state.", "At its size, the gap in r²SCAN+rVV10 is typically 20 to 40% too narrow, by our tests, and can be under half the real one."]}, "run_times": {"this_property": ["Our DFT code, r²SCAN+rVV10 single point with Bader charges (10 atoms, 108 k-points): 14 s on 16 vCPUs (Intel Xeon)."]}}